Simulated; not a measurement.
{"reaction": "MoH2Cp2 + SiH3N(CH3)2 → MoH(N(CH3)2)Cp2 + SiH4", "what": "Exchange of ligands in the gas: H on Mo changes places with N(CH3)2 on the Si of SiH3N(CH3)2.", "abbreviations": {"Cp": "cyclopentadienyl, C5H5"}, "about": "One reaction of two uncharged molecules in the gas. The first is a precursor for atomic layer or chemical vapour deposition, a fragment of one or the product of its earlier exchanges, and the other a co-reactant, etchant, by-product or radical that it may meet. Such reactions run where doses overlap, and are only analogues of those on a surface. The reaction was listed by rule, so the same pair may react faster in another way, and its molecules may never have been made. Each is taken as a monomer, though some, such as BH3 and many of Al's, dimerise. Formulas show which atoms are joined, and no multiple bonds.", "method": {"program": "PySCF 2.15.1, in Gaussian basis sets with density fitting. Elements beyond Kr have scalar-relativistic core potentials, and lighter ones no relativity.", "search": "The learned potential OrbMol-v2 searched each molecule's shapes, conformers and spins. It sought the path from random guesses with the bonds half made, and by drawing the free molecules together, and followed each saddle down on both sides. Isomers of one complex are taken to interconvert freely.", "structures": "The lowest few forms of each molecule and the lowest path's saddles were relaxed in ωB97X-D3(BJ), in def2-TZVP with def2-SVP on C and H. So were that path's intermediates, and the reactants' complex and the deepest one where the potential binds them by over 34 kJ/mol, in one whole spin. That functional also gave the harmonic vibrations (by finite differences), the dipoles, the Mayer bond orders and the Hirshfeld charges, whose free atoms are spherical, spin-restricted Hartree–Fock ones.", "energies": "Single points on those structures in def2-TZVPD, with no counterpoise correction. ωB97M-V is the main method, and each molecule has the spin that is lowest in it. Open shells are unrestricted, and so is a singlet saddle, pair's complex or molecule with a partly filled d shell, where ωB97X-D3(BJ) finds that lower. Those states were tested for stability only in that functional, from which the others start. The d⁰ molecules of Cr, Ru and Os were tested too, unless a doubt says otherwise, but are taken as open shells only where all four functionals prefer that by 8 kJ/mol or more, since exact exchange favours it. Other singlet molecules are restricted and untested. r²SCAN has no exact exchange, and usually puts barriers too low. Spin–orbit coupling is left out, but for the levels of free O, OH and halogen atoms, which are from separate first-order PBE0 runs in our DFT code.", "thermal_terms": "Ideal gases at 1 bar, of rigid rotors with unscaled harmonic vibrations, each in one conformer. The entropy of modes under about 100 cm⁻¹ is damped by Grimme's formula. All the methods share these terms.", "rates": "Transition-state theory from the free reactants over each saddle, with Eckart's tunnelling. That is in series with their meeting, as hard spheres 5 Å across, and with the products' parting, by detailed balance with such a meeting (or for a single product, with its falling apart at kT/h). They're forward rates, in the limit of high pressure, with any complex in a steady state. An error of 10 kJ/mol changes one eightfold at 300 °C. The shared entropies' error can be tenfold too, and isn't in the spread."}, "known_errors": ["Against measurements on small molecules, ωB97M-V missed three of our five marks. Its reaction enthalpies are off by 7 kJ/mol on average (8%) in 27 cases with no transition metal, which passed, and by 20 (24%) in 14 with one, which missed. Its 16 rates of abstraction are off threefold on average, which passed. Its 12 other rates are off twentyfold, and their changes between like cases by 106%, which missed. The worst are its only two of transition metals: Ti(NMe2)4 with NH3 is ten million times too slow, for no known reason, and Fe(CO)4 with H2, which changes spin, 20,000 times too fast. Its 20 activation energies are off by 7 kJ/mol (42%), which missed. In that order CCSD(T), which lacks that Ti case, is off by 6%, 16%, elevenfold, eightfold and 21%. Four more cases have no calculated rate. Nearly all the rates are of silanes and germanes, and none is of Mo, W, Ru, Rh or Ir, nor of an exchange between centres, a silylation, an addition to an oxo or a transfer of O.", "In 47 random cases with a rate, most of them small, a separate search from other random starts gave one over ten times higher in 1 (2%), by 300,000 times, and over ten times lower in 2.", "DFT refines only the potential's lowest saddle for a stage, unless that fails. "], "molecules": {"MoH2Cp2": {"spin": "singlet", "reacting_bonds": ["Mo–H 1.67 Å, order 0.84"], "charges_e": ["Mo +0.35"], "dipole_D": 1.38, "symmetry_number": 2}, "SiH3N(CH3)2": {"spin": "singlet", "reacting_bonds": ["Si–N 1.72 Å, order 1.11"], "charges_e": ["Si +0.34"], "dipole_D": 1.06, "symmetry_number": 1}, "MoH(N(CH3)2)Cp2": {"spin": "singlet", "reacting_bonds": ["Mo–N 2.06 Å, order 0.84"], "charges_e": ["Mo +0.48"], "dipole_D": 2.07, "symmetry_number": 1}, "SiH4": {"spin": "singlet", "reacting_bonds": ["Si–H 1.48 Å, order 0.96"], "charges_e": ["Si +0.29"], "dipole_D": 0.0, "symmetry_number": 12}}, "reaction_enthalpy_at_298_K_kJ_mol": {"ωB97M-V": 88.6, "PW6B95-D3(BJ)": 82.0, "PBE0-D3(BJ)": 87.4, "r²SCAN-D4": 78.4, "range": "10.2 kJ/mol, 12% of their mean size", "signs": "agree"}, "of_which_zero_point_kJ_mol": -5.1, "reaction_entropy_at_298_K_J_mol_K": -31.8, "ωB97M-V_reaction_free_energy_at_1_bar_kJ_mol": {"100 °C": 100.6, "200 °C": 103.9, "300 °C": 107.2, "400 °C": 110.4}, "paths": [{"whole_spin": "singlet", "tries": 232, "path": "The lowest found. A lower one may exist.", "stages": [{"saddle_between": "the reactants' complex and the products' complex, by descents in DFT", "imaginary_mode_cm-1": "520i", "enthalpy_over_the_free_reactants_at_298_K_kJ_mol": {"ωB97M-V": 236.3, "PW6B95-D3(BJ)": 216.5, "PBE0-D3(BJ)": 222.8, "r²SCAN-D4": 212.8, "range": "23.5 kJ/mol, 11% of their mean size", "signs": "agree"}, "of_which_zero_point_kJ_mol": 1.4, "entropy_at_298_K_J_mol_K": -202.0, "parting": ["Mo–H 2.29 Å, order 0.28", "Si–N 1.86 Å, order 0.70"], "forming": ["Mo–N 2.71 Å, order 0.22", "Si–H 1.62 Å, order 0.67"], "other_bonds_between_the_two": ["Mo–Si 3.48 Å, order 0.14"], "charge_on_the_first_reactants_atoms_e": 0.34, "structure_Å": "Mo 0.00 0.00 0.00; C 0.92 -1.96 -0.50; H 1.38 -2.62 0.23; C 1.56 -0.94 -1.28; H 2.62 -0.69 -1.24; C 0.61 -0.38 -2.20; H 0.77 0.43 -2.90; C -0.61 -1.06 -1.99; H -1.55 -0.81 -2.49; C -0.45 -2.02 -0.96; H -1.20 -2.71 -0.59; C 1.26 0.31 1.80; H 1.70 -0.50 2.38; C 0.00 0.95 2.08; H -0.69 0.67 2.86; C -0.16 2.02 1.16; H -1.04 2.65 1.05; C 0.97 2.08 0.31; H 1.11 2.78 -0.51; C 1.85 1.02 0.71; H 2.84 0.84 0.30; H -1.28 1.44 -1.24; H -0.82 -0.95 1.06; C -3.19 0.66 1.47; H -2.96 -0.10 2.24; H -2.74 1.62 1.78; H -4.29 0.81 1.46; N -2.69 0.24 0.16; C -3.43 -0.97 -0.20; H -4.53 -0.80 -0.19; H -3.17 -1.31 -1.21; H -3.21 -1.79 0.51; Si -2.89 1.57 -1.12; H -2.73 3.04 -0.76; H -4.42 1.55 -0.86; H -3.01 1.24 -2.59"}]}], "rates": {"°C": [100, 200, 300, 400], "log10_rate_constant_cm3_per_molecule_and_s": {"ωB97M-V": [-50.0, -42.9, -38.2, -34.9], "PW6B95-D3(BJ)": [-47.2, -40.7, -36.4, -33.3], "PBE0-D3(BJ)": [-48.1, -41.4, -37.0, -33.8], "r²SCAN-D4": [-46.7, -40.3, -36.1, -33.1], "range": [3.3, 2.6, 2.1, 1.8]}, "ωB97M-V_log10_chance_per_collision": [-40.5, -33.4, -28.8, -25.5], "ωB97M-V_limited_at_300_°C_by": "a saddle", "ωB97M-V_tunnelling_factor_at_the_highest_saddle": [1.2, 1.1, 1.1, 1.1]}, "doubts": ["Some of these results are doubtful; see the notes after them."], "notes_on_the_results": {"doubts": ["On the potential the singlet saddle's descent towards the products stops in a strained form, about 89 kJ/mol over them. The way between the two wasn't sought, so the barrier may be higher."]}, "run_times": ["search over shapes, conformers and spins, with the learned potential OrbMol-v2, 3 runs (5 to 23 atoms): 13 to 127 s each on 4 vCPUs (AMD EPYC, Intel Xeon).", "ωB97X-D3(BJ) relaxations and vibrations, and single points in four functionals, in PySCF (23 atoms): 2,501 s on 8 vCPUs (AMD EPYC).", "ωB97X-D3(BJ) relaxations and vibrations, and single points in four functionals, in PySCF, 2 runs (5 to 13 atoms): 24 to 245 s each on 4 vCPUs (AMD EPYC).", "search over shapes, conformers and spins, with the learned potential OrbMol-v2 (31 atoms): 204 s on 16 vCPUs (Intel Xeon).", "ωB97X-D3(BJ) relaxations and vibrations, and single points in four functionals, in PySCF (31 atoms): 6,204 s on 16 vCPUs (Intel Xeon).", "search for a reaction's path, with the learned potential OrbMol-v2, 2 runs (36 atoms): 2,214 to 5,227 s each on 16 vCPUs (AMD EPYC, Intel Xeon).", "ωB97X-D3(BJ) saddle search and vibrations, and single points in four functionals, in PySCF (36 atoms): 11,607 s on 16 vCPUs (AMD EPYC)."]}